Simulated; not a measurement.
{"series": "Pairs of Ti on a site of Si with a defect on a site of C in 4H-SiC, at the charge 0", "what_changes": "the partner", "about": "These values are gathered from the members' own records, and the series may have further members that aren't given here. A pair of members is compared in the methods that have both. The methods disagree on it if two put it in opposite orders, each by more than any stated margin, and it's otherwise too close to tell if one is within that margin. Signs are counted likewise. A percentage is null where the mean size is within the margin. Agreement between methods doesn't show that they're right.", "quantities": [{"quantity": "the relaxation volume, in Å³", "methods_and_checks": ["Plane-wave PAW DFT, from supercells' stresses, with each method on its own lattice. Against measurements, and as a share of their mean size, HSE06 missed the volumes of 12 dopants in Si, Ge, GaAs and diamond by 20% on average, the pressure shifts of 16 levels in Si, Ge, GaAs and InP by 19%, and the traceless dipoles of 6 defects in Si and diamond by 26%, with every clear sign right. Most of those levels' shifts are largely the band's own. No other host was checked, and so no oxide or nitride."], "members": [{"member": "F on a site of C", "HSE06": 9.6, "DD-r²SCAN": 9.7, "r²SCAN": 9.9}, {"member": "N on a site of C", "HSE06": 4.1, "DD-r²SCAN": 4.1, "r²SCAN": 3.9}, {"member": "O on a site of C", "HSE06": 5.8, "DD-r²SCAN": 6.0, "r²SCAN": 6.1}, {"member": "P on a site of C", "HSE06": 16.6, "DD-r²SCAN": 16.9, "r²SCAN": 16.8}, {"member": "S on a site of C", "HSE06": 15.4, "DD-r²SCAN": 15.7, "r²SCAN": 15.5}, {"member": "Si on a site of C", "HSE06": 18.5, "DD-r²SCAN": 18.8, "r²SCAN": 19.0}, {"member": "a vacancy of C", "HSE06": 0.3, "DD-r²SCAN": 0.6, "r²SCAN": 0.6}], "agreement": {"margin": 0.7, "all methods": {"on_each_member's_sign": {"agree": 6, "disagree": 0, "too_close_to_tell": 1}, "on_each_pair's_order": {"agree": 21, "disagree": 0}}, "DD-r²SCAN against HSE06": {"on_each_member's_sign": {"agree": 6, "disagree": 0, "too_close_to_tell": 1}, "on_each_pair's_order": {"agree": 21, "disagree": 0}, "mean_difference": 0.214, "mean_absolute_difference_as_percent_of_the_mean_size": 2.1, "mean_absolute_difference_in_changes_between_members_as_percent_of_their_mean_size": 1.6}, "r²SCAN against HSE06": {"on_each_member's_sign": {"agree": 6, "disagree": 0, "too_close_to_tell": 1}, "on_each_pair's_order": {"agree": 21, "disagree": 0}, "mean_difference": 0.214, "mean_absolute_difference_as_percent_of_the_mean_size": 2.7, "mean_absolute_difference_in_changes_between_members_as_percent_of_their_mean_size": 2.9}}}]}